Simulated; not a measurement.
{"series": "Whole layers on Fe(110)", "what_changes": "the metal", "about": "These values are gathered from the members' own records, and the series may have further members that aren't given here. A pair of members is compared in the methods that have both. The methods disagree on it if two put it in opposite orders, each by more than any stated margin, and it's otherwise too close to tell if one is within that margin. Signs are counted likewise. A percentage is null where the mean size is within the margin. Agreement between methods doesn't show that they're right.", "quantities": [{"quantity": "layer 1's energy per atom over the bulk metal, in eV", "methods_and_checks": ["Slab DFT in our DFT code, on pseudomorphic layers in the face's smallest cell, whose stacking r²SCAN+rVV10 chose and each method relaxed (VASP's values are single points). A negative first layer wets. This method missed our own mark against measurements. In r²SCAN+rVV10 the first layer's sign gave the observed growth in 29 of 35 pairs, and wrongly said 'wets' in 1 and 'does not wet' in 5, while guessing that metals alone are wetted gets 29. Most of the latter misses are cobalt's. Real growth needn't be in equilibrium, and no nitride or carbide was among those pairs. On twelve of their own faces, metals' layers, which should be zero, were within 0.04 eV of it (about 1% of their cohesive energies). The smallest cell can hold a layer that isn't stable. "], "members": [{"member": "Co", "note": "Its own record lists doubts.", "r²SCAN+rVV10": -0.26, "PBEsol": -0.07, "rev-vdW-DF2": -0.08, "RPBE": -0.13}, {"member": "Cu", "r²SCAN+rVV10": -0.14, "PBEsol": -0.17, "rev-vdW-DF2": -0.18, "RPBE": -0.17}, {"member": "Os", "note": "Its own record lists doubts.", "r²SCAN+rVV10": 0.66, "PBEsol": 0.82, "rev-vdW-DF2": 0.78, "RPBE": 0.66}, {"member": "Rh", "note": "Its own record lists doubts.", "r²SCAN+rVV10": -0.1, "PBEsol": 0.18, "rev-vdW-DF2": 0.17, "RPBE": 0.06}, {"member": "V", "note": "Its own record lists doubts.", "r²SCAN+rVV10": 0.12, "PBEsol": -0.03, "rev-vdW-DF2": 0.0, "RPBE": 0.08}], "agreement": {"margin": 0.04, "PBEsol against r²SCAN+rVV10": {"on_each_member's_sign": {"agree": 3, "disagree": 1, "too_close_to_tell": 1}, "on_each_pair's_order": {"agree": 6, "disagree": 2, "too_close_to_tell": 2}, "mean_difference": 0.09, "mean_absolute_difference_as_percent_of_the_mean_size": 63.3, "mean_absolute_difference_in_changes_between_members_as_percent_of_their_mean_size": 51.4}, "rev-vdW-DF2 against r²SCAN+rVV10": {"on_each_member's_sign": {"agree": 3, "disagree": 1, "too_close_to_tell": 1}, "on_each_pair's_order": {"agree": 7, "disagree": 2, "too_close_to_tell": 1}, "mean_difference": 0.082, "mean_absolute_difference_as_percent_of_the_mean_size": 57.0, "mean_absolute_difference_in_changes_between_members_as_percent_of_their_mean_size": 47.6}, "RPBE against r²SCAN+rVV10": {"on_each_member's_sign": {"agree": 4, "disagree": 1}, "on_each_pair's_order": {"agree": 7, "disagree": 0, "too_close_to_tell": 3}, "mean_difference": 0.044, "mean_absolute_difference_as_percent_of_the_mean_size": 28.1, "mean_absolute_difference_in_changes_between_members_as_percent_of_their_mean_size": 26.7}}}, {"quantity": "layer 2's energy per atom over the bulk metal, in eV", "methods_and_checks": ["Slab DFT in our DFT code, on pseudomorphic layers in the face's smallest cell, whose stacking r²SCAN+rVV10 chose and each method relaxed (VASP's values are single points). A negative first layer wets. This method missed our own mark against measurements. In r²SCAN+rVV10 the first layer's sign gave the observed growth in 29 of 35 pairs, and wrongly said 'wets' in 1 and 'does not wet' in 5, while guessing that metals alone are wetted gets 29. Most of the latter misses are cobalt's. Real growth needn't be in equilibrium, and no nitride or carbide was among those pairs. On twelve of their own faces, metals' layers, which should be zero, were within 0.04 eV of it (about 1% of their cohesive energies). The smallest cell can hold a layer that isn't stable. "], "members": [{"member": "Co", "note": "Its own record lists doubts.", "r²SCAN+rVV10": 0.02, "PBEsol": 0.1, "rev-vdW-DF2": 0.1, "RPBE": 0.1}, {"member": "Cu", "r²SCAN+rVV10": -0.03, "PBEsol": 0.0, "rev-vdW-DF2": 0.0, "RPBE": -0.01}, {"member": "Os", "note": "Its own record lists doubts.", "r²SCAN+rVV10": 1.08, "PBEsol": 1.42, "rev-vdW-DF2": 1.33, "RPBE": 1.11}, {"member": "Rh", "note": "Its own record lists doubts.", "r²SCAN+rVV10": 0.59, "PBEsol": 0.69, "rev-vdW-DF2": 0.65, "RPBE": 0.57}, {"member": "V", "note": "Its own record lists doubts.", "r²SCAN+rVV10": -0.09, "PBEsol": -0.12, "rev-vdW-DF2": -0.12, "RPBE": -0.09}], "agreement": {"margin": 0.04, "PBEsol against r²SCAN+rVV10": {"on_each_member's_sign": {"agree": 3, "disagree": 0, "too_close_to_tell": 2}, "on_each_pair's_order": {"agree": 10, "disagree": 0}, "mean_difference": 0.104, "mean_absolute_difference_as_percent_of_the_mean_size": 32.0, "mean_absolute_difference_in_changes_between_members_as_percent_of_their_mean_size": 27.4}, "rev-vdW-DF2 against r²SCAN+rVV10": {"on_each_member's_sign": {"agree": 3, "disagree": 0, "too_close_to_tell": 2}, "on_each_pair's_order": {"agree": 10, "disagree": 0}, "mean_difference": 0.078, "mean_absolute_difference_as_percent_of_the_mean_size": 24.9, "mean_absolute_difference_in_changes_between_members_as_percent_of_their_mean_size": 20.6}, "RPBE against r²SCAN+rVV10": {"on_each_member's_sign": {"agree": 3, "disagree": 0, "too_close_to_tell": 2}, "on_each_pair's_order": {"agree": 10, "disagree": 0}, "mean_difference": 0.022, "mean_absolute_difference_as_percent_of_the_mean_size": 8.3, "mean_absolute_difference_in_changes_between_members_as_percent_of_their_mean_size": 7.8}}}, {"quantity": "the first layer buried under the substrate's top one, over lying on it, in eV per atom", "methods_and_checks": ["Slab DFT in our DFT code, on pseudomorphic layers in the face's smallest cell, whose stacking r²SCAN+rVV10 chose and each method relaxed (VASP's values are single points). A negative first layer wets. This method missed our own mark against measurements. In r²SCAN+rVV10 the first layer's sign gave the observed growth in 29 of 35 pairs, and wrongly said 'wets' in 1 and 'does not wet' in 5, while guessing that metals alone are wetted gets 29. Most of the latter misses are cobalt's. Real growth needn't be in equilibrium, and no nitride or carbide was among those pairs. On twelve of their own faces, metals' layers, which should be zero, were within 0.04 eV of it (about 1% of their cohesive energies). The smallest cell can hold a layer that isn't stable. "], "members": [{"member": "Co", "note": "Its own record lists doubts.", "r²SCAN+rVV10": -0.03, "PBEsol": 0.08, "rev-vdW-DF2": 0.07, "RPBE": 0.03}, {"member": "Cu", "r²SCAN+rVV10": 0.44, "PBEsol": 0.55, "rev-vdW-DF2": 0.54, "RPBE": 0.49}, {"member": "Os", "note": "Its own record lists doubts.", "r²SCAN+rVV10": 0.1, "PBEsol": 0.34, "rev-vdW-DF2": 0.29, "RPBE": 0.2}, {"member": "Rh", "note": "Its own record lists doubts.", "r²SCAN+rVV10": 0.24, "PBEsol": 0.41, "rev-vdW-DF2": 0.36, "RPBE": 0.32}, {"member": "V", "note": "Its own record lists doubts.", "r²SCAN+rVV10": -0.14, "PBEsol": -0.24, "rev-vdW-DF2": -0.26, "RPBE": -0.25}], "agreement": {"margin": 0.04, "PBEsol against r²SCAN+rVV10": {"on_each_member's_sign": {"agree": 4, "disagree": 0, "too_close_to_tell": 1}, "on_each_pair's_order": {"agree": 10, "disagree": 0}, "mean_difference": 0.106, "mean_absolute_difference_as_percent_of_the_mean_size": 76.8, "mean_absolute_difference_in_changes_between_members_as_percent_of_their_mean_size": 51.7}, "rev-vdW-DF2 against r²SCAN+rVV10": {"on_each_member's_sign": {"agree": 4, "disagree": 0, "too_close_to_tell": 1}, "on_each_pair's_order": {"agree": 10, "disagree": 0}, "mean_difference": 0.078, "mean_absolute_difference_as_percent_of_the_mean_size": 66.3, "mean_absolute_difference_in_changes_between_members_as_percent_of_their_mean_size": 44.8}, "RPBE against r²SCAN+rVV10": {"on_each_member's_sign": {"agree": 4, "disagree": 0, "too_close_to_tell": 1}, "on_each_pair's_order": {"agree": 10, "disagree": 0}, "mean_difference": 0.036, "mean_absolute_difference_as_percent_of_the_mean_size": 42.1, "mean_absolute_difference_in_changes_between_members_as_percent_of_their_mean_size": 31.5}}}]}